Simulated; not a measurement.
{"formula": "Ba7Bi(BO3)6", "space_group": "R-3", "property": "effective masses", "method": {"name": "r²SCAN without spin–orbit coupling or phonons, as the bare bands' conductivity masses, averaged over each edge's carriers at 300 K", "program": "The DFT code and BoltzTraP2 26.3.1", "known_error": "We have no test on magnets or on bands as narrow as its electrons' and holes', whose masses depend strongly on the functional, and whose real carriers often hop as small polarons."}, "notes": ["A carrier's mass is the harmonic mean over directions.", "The distance to the next band is the least at one k-point, among the states within 0.1 eV of the edge.", "The moments are held in their order, which a real crystal may have lost at 300 K. Another order, even of nearly the same energy, can halve or double a heavy mass.", "The remaining notes are on the crystal's structure and ground state.", "r²SCAN can choose the wrong magnetic order, or give one to a crystal that really has none."], "caution": "Some of these results are doubtful; see the notes after them.", "structure": {"cell": {"a": 13.221, "c": 9.695}, "sites": [["Ba", "3a", 0, 0, 0], ["Ba", "18f", 0.0353, 0.4639, 0.305], ["Bi", "3b", 0, 0, 0.5], ["B", "18f", 0.0571, 0.1972, 0.2479], ["O", "18f", -0.0055, 0.745, 0.8083], ["O", "18f", 0.034, 0.1658, 0.3887], ["O", "18f", 0.0413, 0.8684, 0.1766]], "relaxed_in": "r²SCAN", "starting_structure": "a guess, made by putting other elements into another crystal's structure, and relaxing or resizing it with learned potentials"}, "values": {"electron_mass_mₑ": 21, "electron_masses_by_direction_mₑ": {"in the ab plane": 24, "along c": 16}, "electron_density_of_states_mass_mₑ": 7.6, "effective_density_of_conduction_states_at_300_K_per_cm3": 5.2e+20, "distance_to_the_next_conduction_band_of_its_spin_eV": 3.57, "hole_mass_mₑ": 22, "hole_masses_by_direction_mₑ": {"in the ab plane": 25, "along c": 18}, "hole_density_of_states_mass_mₑ": 7.9, "effective_density_of_valence_states_at_300_K_per_cm3": 5.6e+20, "distance_to_the_next_valence_band_of_its_spin_eV": 0.52}, "ground_state": {"method": "r²SCAN", "program": "dft", "energy_above_hull_meV_per_atom": 0, "magnetic_order": "antiferromagnetic", "kind_of_order_is_decided_in_this_method": false}, "notes_on_the_results": {"notes": ["The gap of these bands, 0.40 eV, is well under HSE06's, 1.07, so their edges may be other states than the real ones, or have other shapes.", "The magnetic cell is twice as large as the crystal's primitive cell. That folds the bands, so the next band can be the same one, brought from another wavevector.", "The remaining notes are on the crystal's structure and ground state.", "The magnetic order is undecided, since the lowest states are too close to rank with confidence. Each spin is spread over several atoms or lies between them. The spin density's absolute value adds up to 1.18 μB per formula unit, and the moments within atomic spheres, without their signs, to 0.76. The state that counts as parallel spins has a net moment of 1.00 μB per formula unit.", "The gap depends on the order: in r²SCAN and on the same k-points, another state, with a net moment of 1.0 μB per formula unit, has a gap that is 0.08 eV narrower.", "The ground state's band edges weren't searched for again with spin–orbit coupling, so its gap with that may be too wide.", "In r²SCAN, a gap as narrow as this crystal's is often half the real one, or less.", "By the formula's charges, its Bi has a partly filled s shell, so in the real crystal those ions may split into two valences, and have no moments. In our tests the lowest forms of BaBiO₃, SrBiO₃ and BiO₂ had two Bi sites and no moments."]}, "run_times": {"this_property": ["r²SCAN single point with band energies, 6 runs (64 atoms, 50 k-points, spin-polarised): from 79 s (bands at 14 k-points) to 6.8 min (bands at 160 k-points) on 16 vCPUs (Intel Xeon), summing to 28 min.", "BoltzTraP2, band interpolation and Boltzmann transport (64 atoms, 4 bands, 17 irreducible k-points): 3 s on 4 vCPUs (AMD EPYC).", "Together these used 7.5 vCPU-hours."]}}